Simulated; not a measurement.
{"subject": "Diffusion of O along the Σ7 (321)[-111] symmetric tilt boundary of Ir (fcc)", "series": ["Solutes and the host's own atoms diffusing along the Σ7 (321)[-111] symmetric tilt boundary of Ir (fcc), in which the moving element changes", "Diffusion of O along grain boundaries of Ir (fcc), in which the boundary changes", "Diffusion of O along the Σ7 (321)[-111] symmetric tilt boundary of metals, in which the host changes"], "method": "Plane-wave PAW r²SCAN in our DFT code, at a cutoff of 570 eV, with no spin–orbit coupling, zero-point energy, tunnelling or entropy. The periodic cell has 144 sites and one defect, 8.6 Å from its images. Its size is fixed, as are the atoms at its second boundary, 12.6 Å away. The perfect crystal's cell has 108 sites, and meshes that are about as dense. A learned potential proposed the defect's forms and the hops between them, some of several atoms at once, within about 4.5 Å of the boundary. An optimiser of ours then relaxed on r²SCAN's forces the forms that might be lowest, and the forms and saddles of the lowest routes, aiming at 0.03 eV/Å, on 5 k-points and with a Gaussian smearing of 0.25 eV. Those runs had no spin. Hops in which atoms pass from site to site in a ring round the cell were left out. Each relaxed hop was traced from end to end, in steps that move no atom by more than about 1 Å, so a short one may have no points but its ends and its top. No frequencies were calculated. Each energy is a single point on 29 k-points, with a search for lower electronic states, extrapolated from a smearing of 0.15 eV. There the program solves a few k-points and interpolates to the rest, and the search's trials take a coarser mesh. The other methods are such single points on r²SCAN's deciding structures, on 29 k-points, scaled to their own volume of Ir: PBEsol (510 eV, lengths × 0.9959) and RPBE (510 eV, lengths × 1.011). Lengths, charges and moments are r²SCAN's. A route is a chain of hops that carries O on without end, at least partly along the named direction, and its migration barrier is its highest point over that defect's lowest form. Each activation energy counts from the lowest state in its own cell, so where the boundary binds the mover it can have a higher one than the crystal and still carry more. An activation energy adds the cost of forming that defect from the lowest state of O in the same cell, with the host's atoms taken from or given to the perfect crystal. O was made to travel only as an interstitial.", "known_errors": "In random cases without a gap, a second search, twice as hard and on another potential, changed the easiest direction's value by 0.03 eV on average (2% of the mean value), and by over 0.1 eV in 4 of 32, and the other direction's by 0.02 eV on average (1% of the mean value), and by over 0.1 eV in 3 of 32. In tests, mostly of metals' grain boundaries, a new search in a cell of about twice the area changed the easiest direction's value by 0.15 eV on average (8% of the mean value), and by over 0.1 eV in 7 of 12, and the other direction's by 0.13 eV on average (6% of the mean value), and by over 0.1 eV in 3 of 11. One ordered boundary or interface at 0 K isn't a real one, which is more disordered and has many routes.", "lab_check": "This sort missed its lab check, of activation energies in metals. Differences between guests in one metal were off by 0.41 eV, or 148% of their measured size. Differences between metals' self-diffusion were off by 0.50 eV, or 54% of their measured size. Most guests' measurements are of the triple product, which includes segregation, and were compared with the route's top over the guest in the perfect crystal. The median of three of our higher-energy boundaries stood for a polycrystal. Each was taken in its easiest direction, though a real polycrystal needs the harder ones too.", "clean_boundary": {"method": "r²SCAN", "crystal": "fcc", "sigma": 7, "disorientation_deg": 38.21, "energy_J_m2": 1.521, "excess_volume_A": 0.28, "work_of_separation_J_m2": 4.77, "roomiest_hole_radius_A": 2.17, "roomiest_hole_radius_in_the_bulk_A": 1.92, "repeat_in_coincidence_cells": 1, "found_by": "A search of 1,725 trials on interatomic potentials, ranked by the learned PET-MAD, varied the grains' slide, the boundary's number of atoms and its repeat, at the crystal's composition. r²SCAN relaxed the lowest candidates, and this is the lowest of those that ended soundly, or the simplest that ties with it."}, "in_the_perfect_crystal": [{"defect": "O on a site", "searched": {"PET-MAD": {"starts": 5, "forms": 1}, "r²SCAN": {"forms": 1}}, "forms": [{"form": "A", "O": {"neighbours_A": {"Ir": [1.98, 1.98, 1.98]}, "next_atom_beyond_those_A": 2.99, "Voronoi_volume_A3": 13.6, "from_the_nearest_Ir_site_A": 1.2, "Bader_charge_e": -0.85}, "over_the_lowest_form_eV": {"r²SCAN": 0.0}}], "lowest_form_over_the_lowest_state_of_O_here_eV": {"r²SCAN": 0.0, "PBEsol": 0.0, "RPBE": 0.0}}, {"defect": "O as an interstitial", "searched": {"PET-MAD": {"starts": 23, "forms": 2, "paths": 8}, "r²SCAN": {"forms": 2, "paths": 2}}, "forms": [{"form": "A", "O": {"neighbours_A": {"Ir": [1.94, 1.94, 1.94, 1.94]}, "next_atom_beyond_those_A": 3.19, "Voronoi_volume_A3": 10.7, "Bader_charge_e": -0.95}, "over_the_lowest_form_eV": {"r²SCAN": 0.0}}, {"form": "B", "O": {"neighbours_A": {"Ir": [1.91, 1.92, 2.1, 2.11, 2.46, 2.48]}, "next_atom_beyond_those_A": 2.92, "Voronoi_volume_A3": 9.6, "Bader_charge_e": -0.93}, "over_the_lowest_form_eV": {"r²SCAN": 2.51}}], "lowest_form_over_the_lowest_state_of_O_here_eV": {"r²SCAN": 0.3, "PBEsol": 0.3, "RPBE": 0.42}, "main_hops": [{"hop": 1, "between_forms": ["A", "B"], "atoms_that_move_A": [["O", 1.28]], "O_at_the_top": {"neighbours_A": {"Ir": [1.91, 1.91, 1.91]}, "next_atom_beyond_those_A": 2.51, "Voronoi_volume_A3": 9.9, "Bader_charge_e": -0.94}, "top_over_its_two_ends_eV": {"r²SCAN": [2.56, 0.05]}, "top_over_the_lowest_form_eV": {"r²SCAN": 2.56}}], "lowest_route_in_any_direction": {"hops_in_a_repeat": 2, "repeat_A": 2.72, "highest_hop": 1, "migration_barrier_eV": {"r²SCAN": 2.56, "PBEsol": 2.35, "RPBE": 2.21}}}], "at_the_boundary": [{"defect": "O on a site", "searched": {"PET-MAD": {"starts": 24, "forms": 9}, "r²SCAN": {"forms": 2}}, "forms": [{"form": "A", "O": {"height_A": 0.15, "neighbours_A": {"Ir": [1.97, 1.98]}, "next_atom_beyond_those_A": 2.53, "Voronoi_volume_A3": 15.1, "from_the_nearest_Ir_site_A": 0.93, "Bader_charge_e": -0.82}, "over_the_lowest_form_eV": {"r²SCAN": 0.0}}], "lowest_form_over_the_lowest_state_of_O_here_eV": {"r²SCAN": 0.0, "PBEsol": 0.0, "RPBE": 0.0}}, {"defect": "O as an interstitial", "searched": {"PET-MAD": {"starts": 83, "forms": 30, "paths": 549}, "r²SCAN": {"forms": 8, "paths": 8, "further_tops_looked_at": 12}}, "forms": [{"form": "A", "O": {"height_A": 0.07, "neighbours_A": {"Ir": [1.89, 1.89, 1.92]}, "next_atom_beyond_those_A": 3.04, "Voronoi_volume_A3": 13.1, "Bader_charge_e": -0.9}, "over_the_lowest_form_eV": {"r²SCAN": 0.0}}, {"form": "B", "O": {"height_A": 0.69, "neighbours_A": {"Ir": [1.99, 2.02, 2.04, 2.09, 2.52]}, "next_atom_beyond_those_A": 3.07, "Voronoi_volume_A3": 11.7, "Bader_charge_e": -0.93}, "over_the_lowest_form_eV": {"r²SCAN": 0.19}}, {"form": "C", "O": {"height_A": 0.26, "neighbours_A": {"Ir": [2.04, 2.09, 2.09, 2.21, 2.35]}, "next_atom_beyond_those_A": 2.86, "Voronoi_volume_A3": 11.1, "Bader_charge_e": -0.92}, "over_the_lowest_form_eV": {"r²SCAN": 0.35}}, {"form": "D", "O": {"height_A": 0.38, "neighbours_A": {"Ir": [1.94, 1.99, 2.07, 2.07, 2.43]}, "next_atom_beyond_those_A": 3.06, "Voronoi_volume_A3": 11.2, "Bader_charge_e": -0.94}, "over_the_lowest_form_eV": {"r²SCAN": 0.86}}], "lowest_form_over_the_lowest_state_of_O_here_eV": {"r²SCAN": 0.2, "PBEsol": 0.27, "RPBE": 0.29}, "main_hops": [{"hop": 1, "between_forms": ["C", "B"], "atoms_that_move_A": [["O", 1.03]], "O_at_the_top": {"height_A": 0.08, "neighbours_A": {"Ir": [2.01, 2.01, 2.07, 2.23]}, "next_atom_beyond_those_A": 2.54, "Voronoi_volume_A3": 11.5, "Bader_charge_e": -0.94}, "top_over_its_two_ends_eV": {"r²SCAN": [0.09, 0.24]}, "top_over_the_lowest_form_eV": {"r²SCAN": 0.43}}, {"hop": 2, "between_forms": ["C", "A"], "atoms_that_move_A": [["O", 1.37]], "O_at_the_top": {"height_A": 0.21, "neighbours_A": {"Ir": [1.95, 1.98]}, "next_atom_beyond_those_A": 2.36, "Voronoi_volume_A3": 11.5, "Bader_charge_e": -0.87}, "top_over_its_two_ends_eV": {"r²SCAN": [0.24, 0.59]}, "top_over_the_lowest_form_eV": {"r²SCAN": 0.59}}, {"hop": 3, "between_forms": ["A", "D"], "atoms_that_move_A": [["O", 1.95]], "O_at_the_top": {"height_A": 0.5, "neighbours_A": {"Ir": [1.92, 1.98, 2.03, 2.34, 2.49]}, "next_atom_beyond_those_A": 2.93, "Voronoi_volume_A3": 11.4, "Bader_charge_e": -0.92}, "top_over_its_two_ends_eV": {"r²SCAN": [0.99, 0.13]}, "top_over_the_lowest_form_eV": {"r²SCAN": 0.99}}, {"hop": 4, "between_forms": ["A", "C"], "atoms_that_move_A": [["O", 2.32]], "O_at_the_top": {"height_A": 0.62, "neighbours_A": {"Ir": [2.01, 2.04, 2.17, 2.24]}, "next_atom_beyond_those_A": 2.53, "Voronoi_volume_A3": 11.0, "Bader_charge_e": -0.89}, "top_over_its_two_ends_eV": {"r²SCAN": [1.0, 0.65]}, "top_over_the_lowest_form_eV": {"r²SCAN": 1.0}}, {"hop": 5, "between_forms": ["D", "B"], "atoms_that_move_A": [["O", 1.87]], "O_at_the_top": {"height_A": 0.31, "neighbours_A": {"Ir": [1.95, 1.95, 1.96]}, "next_atom_beyond_those_A": 2.3, "Voronoi_volume_A3": 11.4, "Bader_charge_e": -0.93}, "top_over_its_two_ends_eV": {"r²SCAN": [0.49, 1.16]}, "top_over_the_lowest_form_eV": {"r²SCAN": 1.35}}], "lowest_route_along_[-111]": {"hops_in_a_repeat": 4, "repeat_A": {"[-111]": 6.66, "[1-45]": 0.0}, "highest_hop": 4, "migration_barrier_eV": {"r²SCAN": 1.0, "PBEsol": 0.72, "RPBE": 0.85}}, "lowest_route_along_[1-45]": {"hops_in_a_repeat": 4, "repeat_A": {"[-111]": 4.44, "[1-45]": 4.15}, "highest_hop": 5, "migration_barrier_eV": {"r²SCAN": 1.35, "PBEsol": 1.27, "RPBE": 1.25}}}], "result": {"in the perfect crystal": {"carried_in_r²SCAN_by": "O as an interstitial", "activation_energy_eV": {"r²SCAN": 2.86, "PBEsol": 2.65, "RPBE": 2.63}}, "along [-111]": {"carried_in_r²SCAN_by": "O as an interstitial", "activation_energy_eV": {"r²SCAN": 1.2, "PBEsol": 0.99, "RPBE": 1.14}}, "along [1-45]": {"carried_in_r²SCAN_by": "O as an interstitial", "activation_energy_eV": {"r²SCAN": 1.56, "PBEsol": 1.55, "RPBE": 1.54}}, "segregation_energy_eV_negative_if_bound": {"r²SCAN": -1.12, "PBEsol": -1.32, "RPBE": -1.14}, "easiest_top_over_the_lowest_state_in_the_perfect_crystal_eV": {"r²SCAN": 0.08, "PBEsol": -0.33, "RPBE": 0.0}, "easiest_direction_less_the_perfect_crystal_eV": {"r²SCAN": -1.66, "PBEsol": -1.66, "RPBE": -1.49}, "agreement": "The methods agree on the sign. In r²SCAN, PBEsol and RPBE the activation energy is lower along the boundary. They span 0.17 eV, or 10% of the largest.", "with_the_segregation_energy_counted": {"about": "That difference plus the segregation energy is the change in the activation energy of the flux of O, while it's dilute and in equilibrium with the perfect crystal. A strongly bound one soon fills its sites, and then gains less.", "easiest_direction_less_the_perfect_crystal_eV": {"r²SCAN": -2.78, "PBEsol": -2.98, "RPBE": -2.63}, "agreement": "The methods agree on the sign. In r²SCAN, PBEsol and RPBE that flux has a lower activation energy along the boundary. They span 0.35 eV, or 12% of the largest."}, "second_code": "On the same structures and the relaxations' k-points, r²SCAN gives the easiest route a migration barrier of 0.97 eV in our DFT code and 0.98 eV in VASP, 0% apart.", "log10_rates": {"about": "The common logarithm of (kT/h) exp(−E/kT), per second, with that activation energy as E. The prefactor is assumed, and entropies and correlation are left out, so it may be off by a few powers of ten.", "at_100_C": {"easiest direction": {"r²SCAN": -3.3, "PBEsol": -0.5, "RPBE": -2.5, "spread": 2.8}, "perfect crystal": {"r²SCAN": -25.7, "PBEsol": -22.9, "RPBE": -22.6, "spread": 3.1}}, "at_400_C": {"easiest direction": {"r²SCAN": 4.2, "PBEsol": 5.7, "RPBE": 4.6, "spread": 1.5}, "perfect crystal": {"r²SCAN": -8.3, "PBEsol": -6.7, "RPBE": -6.5, "spread": 1.8}}}}, "structures": {"of": "O as an interstitial, at the boundary, relaxed in r²SCAN", "cell_A": [[8.8796, -4.1531, 0.0], [2.2199, 8.3061, 0.0], [0.0, 0.0, 25.2326]], "boundary_at_z_A": 12.62, "symbols": "Ir Ir Ir Ir Ir Ir Ir Ir Ir Ir Ir Ir Ir Ir Ir Ir Ir Ir Ir Ir Ir Ir Ir Ir Ir Ir Ir Ir Ir Ir Ir Ir Ir Ir Ir Ir Ir Ir Ir Ir Ir Ir Ir Ir Ir Ir Ir Ir Ir Ir Ir Ir Ir Ir Ir Ir Ir Ir Ir Ir Ir Ir Ir Ir Ir Ir Ir Ir Ir Ir Ir Ir Ir Ir Ir Ir Ir Ir Ir Ir Ir Ir Ir Ir Ir Ir Ir Ir Ir Ir Ir Ir Ir Ir Ir Ir Ir Ir Ir Ir Ir Ir Ir Ir Ir Ir Ir Ir Ir Ir Ir Ir Ir Ir Ir Ir Ir Ir Ir Ir Ir Ir Ir Ir Ir Ir Ir Ir Ir Ir Ir Ir Ir Ir Ir Ir Ir Ir Ir Ir Ir Ir Ir Ir O", "lowest_form_A": [[1.6, 5.79, 0.54], [1.78, 3.28, 0.89], [-0.57, 4.53, 1.4], [-0.59, 1.93, 1.96], [0.52, 6.08, 23.27], [2.76, 4.53, 23.83], [-1.55, 3.28, 24.35], [0.5, 1.64, 24.7], [8.26, 5.79, 0.54], [8.44, 3.28, 0.89], [6.08, 4.53, 1.4], [6.07, 1.93, 1.96], [7.18, 6.08, 23.27], [9.41, 4.53, 23.83], [5.11, 3.28, 24.35], [7.15, 1.64, 24.7], [6.04, 9.94, 0.54], [6.22, 7.43, 0.89], [3.86, 8.68, 1.4], [3.85, 6.08, 1.96], [4.96, 10.23, 23.27], [7.19, 8.68, 23.83], [2.89, 7.43, 24.35], [4.93, 5.79, 24.7], [1.68, 7.57, 2.46], [1.66, 4.89, 2.97], [1.67, 2.22, 3.46], [-0.54, 3.71, 3.99], [3.9, 5.19, 4.49], [1.69, 6.67, 5.02], [1.69, 3.99, 5.53], [-0.54, 5.48, 6.01], [-0.52, 2.82, 6.56], [3.91, 4.31, 7.03], [1.69, 5.8, 7.53], [1.71, 3.11, 8.1], [-0.51, 4.6, 8.59], [-0.5, 1.93, 9.12], [1.71, 7.58, 9.61], [1.7, 4.92, 10.09], [1.74, 2.22, 10.63], [-0.45, 3.74, 11.18], [3.95, 5.35, 11.41], [1.76, 6.68, 12.07], [0.58, 2.52, 13.19], [0.46, 5.07, 13.54], [2.68, 3.71, 14.3], [2.77, 6.38, 14.59], [0.52, 0.73, 15.12], [0.48, 3.42, 15.64], [0.53, 6.1, 16.11], [2.75, 4.61, 16.7], [-1.7, 3.11, 17.16], [0.52, 1.63, 17.69], [0.53, 4.32, 18.19], [2.77, 2.82, 18.69], [2.74, 5.48, 19.24], [-1.68, 4.0, 19.7], [0.54, 2.52, 20.21], [0.54, 5.19, 20.74], [2.77, 3.71, 21.25], [2.76, 6.37, 21.79], [0.54, 0.73, 22.26], [0.55, 3.41, 22.77], [8.34, 7.57, 2.46], [8.33, 4.89, 2.97], [8.33, 2.22, 3.46], [6.12, 3.71, 3.98], [10.56, 5.19, 4.49], [8.35, 6.67, 5.03], [8.35, 3.99, 5.53], [6.13, 5.47, 6.01], [6.14, 2.82, 6.56], [10.57, 4.31, 7.04], [8.36, 5.78, 7.55], [8.36, 3.11, 8.1], [6.15, 4.59, 8.59], [6.15, 1.93, 9.12], [8.41, 7.56, 9.59], [8.37, 4.9, 10.12], [8.39, 2.22, 10.67], [6.17, 3.79, 11.18], [10.48, 5.05, 11.7], [8.42, 6.67, 12.07], [7.25, 2.52, 13.16], [7.1, 5.05, 13.52], [9.44, 3.77, 14.02], [9.42, 6.38, 14.6], [7.19, 0.74, 15.11], [7.19, 3.42, 15.6], [7.19, 6.09, 16.11], [9.4, 4.59, 16.64], [4.98, 3.12, 17.15], [7.19, 1.64, 17.68], [7.19, 4.32, 18.18], [9.42, 2.83, 18.67], [9.4, 5.48, 19.21], [4.98, 3.99, 19.71], [7.2, 2.52, 20.2], [7.2, 5.19, 20.74], [9.43, 3.71, 21.25], [9.42, 6.37, 21.77], [7.2, 0.73, 22.26], [7.21, 3.41, 22.77], [6.12, 11.72, 2.46], [6.11, 9.04, 2.96], [6.11, 6.37, 3.46], [3.9, 7.87, 3.96], [8.34, 9.35, 4.49], [6.13, 10.82, 5.02], [6.14, 8.14, 5.52], [3.9, 9.64, 6.01], [3.92, 6.99, 6.52], [8.36, 8.46, 7.04], [6.13, 9.94, 7.54], [6.15, 7.25, 8.07], [3.93, 8.74, 8.58], [3.92, 6.1, 8.99], [6.15, 11.72, 9.61], [6.17, 9.02, 10.07], [6.19, 6.4, 10.65], [3.97, 7.97, 11.23], [8.33, 9.17, 11.66], [6.27, 10.58, 12.05], [5.06, 6.69, 13.19], [4.84, 9.19, 13.54], [7.24, 7.93, 14.02], [7.22, 10.52, 14.61], [4.96, 4.89, 15.12], [4.96, 7.58, 15.63], [4.97, 10.21, 16.17], [7.19, 8.74, 16.64], [2.75, 7.27, 17.16], [4.96, 5.79, 17.7], [4.97, 8.46, 18.21], [7.2, 6.98, 18.68], [7.19, 9.63, 19.22], [2.76, 8.14, 19.71], [4.98, 6.66, 20.22], [4.98, 9.34, 20.74], [7.21, 7.86, 21.25], [7.2, 10.52, 21.77], [4.98, 4.88, 22.27], [5.0, 7.57, 22.77], [3.33, 3.97, 12.55]], "top_of_the_easiest_route_A": [[1.6, 5.79, 0.54], [1.78, 3.28, 0.89], [-0.57, 4.53, 1.4], [-0.59, 1.93, 1.96], [0.52, 6.08, 23.27], [2.76, 4.53, 23.83], [-1.55, 3.28, 24.35], [0.5, 1.64, 24.7], [8.26, 5.79, 0.54], [8.44, 3.28, 0.89], [6.08, 4.53, 1.4], [6.07, 1.93, 1.96], [7.18, 6.08, 23.27], [9.41, 4.53, 23.83], [5.11, 3.28, 24.35], [7.15, 1.64, 24.7], [6.04, 9.94, 0.54], [6.22, 7.43, 0.89], [3.86, 8.68, 1.4], [3.85, 6.08, 1.96], [4.96, 10.23, 23.27], [7.19, 8.68, 23.83], [2.89, 7.43, 24.35], [4.93, 5.79, 24.7], [1.67, 7.57, 2.46], [1.66, 4.89, 2.97], [1.66, 2.22, 3.46], [-0.55, 3.71, 3.99], [3.88, 5.19, 4.49], [1.67, 6.67, 5.03], [1.67, 3.99, 5.54], [-0.56, 5.48, 6.02], [-0.55, 2.82, 6.56], [3.88, 4.31, 7.04], [1.66, 5.79, 7.55], [1.66, 3.11, 8.09], [-0.56, 4.59, 8.6], [-0.55, 1.93, 9.13], [1.67, 7.58, 9.63], [1.66, 4.89, 10.1], [1.68, 2.22, 10.64], [-0.52, 3.77, 11.2], [3.78, 5.1, 11.52], [1.73, 6.67, 12.07], [0.64, 2.52, 13.16], [0.47, 5.05, 13.52], [2.78, 3.76, 14.09], [2.78, 6.41, 14.6], [0.57, 0.75, 15.1], [0.59, 3.43, 15.6], [0.57, 6.09, 16.11], [2.78, 4.61, 16.67], [-1.66, 3.11, 17.13], [0.56, 1.64, 17.67], [0.56, 4.32, 18.18], [2.79, 2.83, 18.67], [2.78, 5.49, 19.22], [-1.65, 3.99, 19.69], [0.57, 2.52, 20.2], [0.56, 5.2, 20.73], [2.78, 3.71, 21.25], [2.77, 6.38, 21.77], [0.55, 0.74, 22.26], [0.56, 3.42, 22.77], [8.33, 7.56, 2.46], [8.32, 4.88, 2.97], [8.32, 2.22, 3.46], [6.11, 3.71, 3.99], [10.54, 5.19, 4.5], [8.33, 6.66, 5.03], [8.33, 3.99, 5.54], [6.1, 5.48, 6.01], [6.12, 2.82, 6.56], [10.54, 4.31, 7.05], [8.32, 5.79, 7.55], [8.33, 3.11, 8.1], [6.11, 4.59, 8.59], [6.11, 1.92, 9.1], [8.33, 7.56, 9.62], [8.32, 4.89, 10.13], [8.35, 2.22, 10.66], [6.14, 3.69, 11.11], [10.45, 5.05, 11.71], [8.4, 6.68, 12.06], [7.28, 2.55, 13.15], [7.24, 5.12, 13.62], [9.48, 3.76, 14.03], [9.48, 6.39, 14.57], [7.22, 0.74, 15.1], [7.24, 3.39, 15.62], [7.24, 6.09, 16.14], [9.45, 4.6, 16.63], [5.02, 3.11, 17.15], [7.22, 1.63, 17.68], [7.23, 4.31, 18.19], [9.45, 2.83, 18.67], [9.44, 5.48, 19.21], [5.01, 4.0, 19.7], [7.23, 2.52, 20.2], [7.22, 5.19, 20.74], [9.44, 3.71, 21.24], [9.43, 6.37, 21.77], [7.21, 0.73, 22.26], [7.22, 3.41, 22.77], [6.11, 11.72, 2.46], [6.1, 9.04, 2.97], [6.1, 6.37, 3.46], [3.89, 7.86, 3.98], [8.32, 9.34, 4.49], [6.11, 10.82, 5.03], [6.11, 8.14, 5.53], [3.87, 9.63, 6.02], [3.89, 6.98, 6.55], [8.32, 8.46, 7.04], [6.1, 9.93, 7.54], [6.11, 7.26, 8.09], [3.88, 8.74, 8.6], [3.89, 6.09, 9.09], [6.1, 11.68, 9.58], [6.1, 9.03, 10.12], [6.13, 6.36, 10.66], [3.91, 7.93, 11.2], [8.24, 9.21, 11.71], [6.13, 10.78, 12.04], [5.05, 6.71, 13.17], [4.91, 9.19, 13.54], [7.26, 7.92, 14.02], [7.26, 10.49, 14.6], [5.03, 4.92, 15.22], [5.0, 7.6, 15.64], [5.01, 10.24, 16.11], [7.23, 8.75, 16.64], [2.78, 7.28, 17.15], [5.0, 5.8, 17.7], [5.0, 8.47, 18.18], [7.23, 6.98, 18.68], [7.22, 9.64, 19.21], [2.79, 8.15, 19.7], [5.01, 6.68, 20.23], [5.0, 9.35, 20.74], [7.22, 7.86, 21.25], [7.21, 10.52, 21.77], [4.99, 4.88, 22.26], [5.0, 7.57, 22.78], [4.69, 4.57, 13.23]]}, "run_times": ["search for forms and paths on the learned potential PET-MAD, 15 runs (108 to 145 atoms): 3 to 2,645 s each on 8 vCPUs (AMD EPYC, Intel Xeon).", "search for forms and paths on the learned potential PET-MAD (145 atoms): 3,846 s on 16 vCPUs (AMD EPYC).", "r²SCAN relaxations of forms, paths and saddles in our DFT code, 24 runs (144 to 145 atoms): 111 to 4,168 s each on 16 vCPUs (AMD EPYC, Intel Xeon).", "r²SCAN single point, with a search for lower electronic states, in our DFT code, 13 runs (109 to 145 atoms): 42 to 72 s each on one H100.", "PBEsol stresses of the perfect crystal, for its lattice, in our DFT code (1 atoms): 5 s on 16 vCPUs (AMD EPYC).", "PBEsol single point, with a search for lower electronic states, in our DFT code, 6 runs (108 to 145 atoms): 28 to 31 s each on one H100.", "RPBE stresses of the perfect crystal, for its lattice, in our DFT code (1 atoms): 5 s on 16 vCPUs (AMD EPYC).", "RPBE single point, with a search for lower electronic states, in our DFT code, 6 runs (108 to 145 atoms): 30 to 44 s each on one H100.", "r²SCAN single point, with a search for lower electronic states, in our DFT code, 2 runs (108 to 144 atoms): 49 to 57 s each on one H200.", "r²SCAN relaxations of forms, paths and saddles in our DFT code, 5 runs (108 to 109 atoms): 278 to 2,405 s each on 8 vCPUs (AMD EPYC, Intel Xeon).", "r²SCAN single point, with a search for lower electronic states, in our DFT code (108 atoms): 643 s on 16 vCPUs (Intel Xeon 6975P-C).", "PBEsol single point, with a search for lower electronic states, in our DFT code, 2 runs (109 atoms): 147 to 233 s each on 16 vCPUs (AMD EPYC 9755, Intel Xeon).", "RPBE single point, with a search for lower electronic states, in our DFT code, 2 runs (109 atoms): 209 to 275 s each on 16 vCPUs (AMD EPYC 9755, Intel Xeon).", "PBEsol single point, with a search for lower electronic states, in our DFT code (108 atoms): 22 s on one H200.", "RPBE single point, with a search for lower electronic states, in our DFT code (108 atoms): 22 s on one H200."]}